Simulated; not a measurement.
{"property": "how strain changes a point defect's energies", "host": "β-Si3N4", "formula": "Si3N4", "defect": "C on a site of N paired with P on a site of Si", "symbol": "C_N–P_Si", "method": "Plane-wave PAW DFT, in a supercell of 168 sites with one k-point away from Γ, Gaussian smearing of 0.01 eV and no symmetry, at 0 K and without vibrations, dispersion or spin–orbit coupling. Each charge starts from its own lowest site, structure and spin, which a search of many sites, rebonded shapes and random moves had found in r²SCAN and HSE06, without strain and with an older build. HSE06 relaxed the atoms to 0.005 eV/Å without strain, and to 0.01 at each strain of the series. DD-r²SCAN and r²SCAN each moved the atoms again, without strain. Each method has its own lattice and elastic constants, and its cutoff's middle is 510 eV in HSE06, 570 eV in DD-r²SCAN and 570 eV in r²SCAN. DD-r²SCAN is a dielectric-dependent global hybrid on r²SCAN, whose 24.8% of exact exchange is the inverse of r²SCAN's optical permittivity. Each relaxed cell was searched for lower electronic states, with an open shell's net spin held. A strained one starts from the unstrained structure and magnetic order, so another form may come lower under strain. Dipoles come from the stress less the perfect supercell's, averaged over the defect's own symmetry. Charged formation energies have Kumagai and Oba's correction, with r²SCAN's static permittivity and its slope in the strain. Their dipoles take the band edge's own slope, in place of the program's estimated offset.", "known_error": "Against measurements, and as a share of their mean size, HSE06 missed the volumes of 12 dopants in Si, Ge, GaAs and diamond by 20% on average, the pressure shifts of 16 levels in Si, Ge, GaAs and InP by 19%, and the traceless dipoles of 6 defects in Si and diamond by 26%, with every clear sign right. Most of those levels' shifts are largely the band's own. No other host was checked, and so no oxide or nitride.", "definitions": "Strain and stress are positive in tension. The conventional cell's a lies along x and its b in the plane of x and y, and tensors are listed as xx, yy, zz, yz, xz and xy. The elastic dipole is minus the formation energy's slope in the strain, with the atoms' chemical potentials fixed. The relaxation volume is that energy's slope in the pressure, where 1 Å³ is 6.24 meV/GPa. It's the crystal's change of volume at a fixed number of sites. An atom's listed neighbours are only its nearest, and may leave out bonds that are over about a tenth longer. A charged defect's values depend on where its electrons go, and have the Fermi level tied to the valence band's top unless they name the conduction band. Where a strain splits either edge, dipoles and slopes take its mean, while the series takes the highest valence state and the lowest conduction one. Under biaxial strain the crystal is a film on the named plane with a free face, and under uniaxial stress a bar along the named direction with free sides, both by linear elasticity. Slopes are for the printed orientation under each equivalent plane or direction. The series takes at each sign the one that lowers the energy most, as if the defect could turn. Each charge is oriented and turned by itself, so the difference of two charges' printed slopes needn't be a level's. The values hold only for the printed form and its copies under the host's symmetry. Any form on an unlike site or along an unlike bond wasn't strained, though it can lie close in energy and have slopes of the other sign.", "notes": ["At the charge -2: In the search this pair lay above its separated parts at every Fermi level, so it isn't bound, and would last only while they can't move.", "By the search it can also take the charge -4 and +2, at which it wasn't strained.", "All the methods share a supercell and k-point that needn't have the host's symmetry. Where an unpaired electron has nearly equal orbitals to choose from, that can pick one or turn the dipole."], "host_crystal": {"space_group": "P6_3/m", "a_b_c_Å": {"HSE06": [7.598, 7.598, 2.903], "DD-r²SCAN": [7.566, 7.566, 2.892], "r²SCAN": [7.605, 7.605, 2.906]}, "volume_per_atom_Å3": {"HSE06": 10.36, "DD-r²SCAN": 10.24, "r²SCAN": 10.4}, "bulk_modulus_GPa": {"HSE06": 257, "DD-r²SCAN": 269, "r²SCAN": 254}, "elastic_constants_in_HSE06_GPa": {"C11": 439, "C12": 199, "C13": 116, "C33": 571, "C44": 109, "C66": 120}, "band_gap_eV": {"HSE06": 5.78, "DD-r²SCAN": 7.01, "r²SCAN": 4.99}, "gap_under_pressure_meV_per_GPa": {"HSE06": 13.8, "DD-r²SCAN": 14.1, "r²SCAN": 14.4}, "dipole_to_add_per_unit_charge_for_the_conduction_band_in_HSE06_eV": [-4.3, -4.3, 21.1, 0.0, 0.0, 0.0]}, "states": [{"charge": 1, "net_spin_μB": 1, "structure_in_HSE06": {"point_group_within_0.04_Å": "m", "in_words": "One P has 3 N at 1.66 Å and 1 C at 1.74 Å, and lies on a site of Si, which in the perfect crystal has 4 neighbours at a mean 1.73 Å. One C has 1 P at 1.74 Å and 2 Si at 1.84 to 1.85 Å, and lies on a site of N, which in the perfect crystal has 3 neighbours at a mean 1.73 Å. The largest moments, in μB, are 0.55 on C.", "nearest_atoms_Å": ["P 0.80 0.35 0.00", "C -0.80 -0.35 0.00", "N 0.62 2.00 0.00", "N 1.59 -0.10 -1.38", "N 1.59 -0.10 1.38", "Si -1.04 -2.18 0.00", "Si -2.30 0.72 0.00"]}, "Bader_charges_and_volumes_in_HSE06": "P +3.45 e and 3.9 Å³; C -2.15 e and 14.8 Å³; the perfect host's N -2.39 e and 15.7 Å³; the perfect host's Si +3.19 e and 3.2 Å³", "elastic_dipole_eV": {"HSE06": [4.2, 5.3, -6.2, 0.0, 0.0, 0.9], "DD-r²SCAN": [4.4, 5.5, -6.1, 0.0, 0.0, 1.0], "r²SCAN": [4.2, 5.3, -6.0, 0.0, 0.0, 0.9]}, "relaxation_volume_Å3": {"HSE06": 0.9, "DD-r²SCAN": 0.9, "r²SCAN": 0.9}, "relaxation_volume_with_the_Fermi_level_at_the_conduction_band_Å3": {"HSE06": 3.1, "DD-r²SCAN": 3.2, "r²SCAN": 3.2}, "slopes_of_the_formation_energy": {"meV_per_%_of_biaxial_strain": {"(0 0 1)": {"HSE06": -120, "DD-r²SCAN": -123, "r²SCAN": -119}}, "meV_per_%_of_strain_under_uniaxial_stress": {"[1 0 0], [0 1 0]": {"HSE06": -27, "DD-r²SCAN": -27, "r²SCAN": -27}, "[1 1 0]": {"HSE06": -50, "DD-r²SCAN": -51, "r²SCAN": -49}}}}, {"charge": 0, "net_spin_μB": 0, "structure_in_HSE06": {"point_group_within_0.1_Å": "1", "in_words": "One P has 1 C at 1.66 Å and 3 N at 1.68 to 1.69 Å, and lies on a site of Si, which in the perfect crystal has 4 neighbours at a mean 1.73 Å. One C has 1 P at 1.66 Å and 2 Si at 1.77 to 1.78 Å, and lies on a site of N, which in the perfect crystal has 3 neighbours at a mean 1.73 Å.", "nearest_atoms_Å": ["P -0.01 0.46 -0.69", "C 0.01 -0.46 0.69", "N -1.34 1.49 -0.74", "N 0.04 -0.43 -2.11", "N 1.32 1.51 -0.72", "Si 0.20 -2.23 0.74", "Si -0.02 0.48 2.20"]}, "Bader_charges_and_volumes_in_HSE06": "P +3.43 e and 4.0 Å³; C -2.74 e and 18.0 Å³", "elastic_dipole_eV": {"HSE06": [-3.5, 2.6, 0.9, -0.3, 0.0, 0.2], "DD-r²SCAN": [-3.6, 2.9, 1.0, -0.3, 0.0, 0.3], "r²SCAN": [-3.3, 2.9, 1.1, -0.3, 0.0, 0.3]}, "relaxation_volume_Å3": {"HSE06": 0.0, "DD-r²SCAN": 0.0, "r²SCAN": 0.1}, "slopes_of_the_formation_energy": {"meV_per_%_of_biaxial_strain": {"(0 0 1)": {"HSE06": 13, "DD-r²SCAN": 12, "r²SCAN": 9}}, "meV_per_%_of_strain_under_uniaxial_stress": {"[1 0 0]": {"HSE06": 47, "DD-r²SCAN": 50, "r²SCAN": 47}, "[1 1 0]": {"HSE06": -21, "DD-r²SCAN": -23, "r²SCAN": -23}, "[0 1 0]": {"HSE06": -15, "DD-r²SCAN": -16, "r²SCAN": -16}}}}, {"charge": -2, "net_spin_μB": 0, "structure_in_HSE06": {"point_group_within_0.1_Å": "1", "in_words": "One P lies between the sites, with 1 C at 1.73 Å and 2 N at 1.75 to 1.83 Å. One C has 1 P at 1.73 Å and 2 Si at 1.75 to 1.76 Å, and lies 0.24 Å from a site of N, which in the perfect crystal has 3 neighbours at a mean 1.73 Å. A site of Si, which in the perfect crystal has 4 neighbours at a mean 1.73 Å, is empty, with 1 C at 1.71 Å and 3 N at 1.79 to 1.84 Å from its middle.", "nearest_atoms_Å": ["P 0.74 -0.10 0.46", "C -0.25 -0.45 -0.92", "N 0.94 1.63 0.47", "Si -0.47 0.55 -2.35", "Si -0.29 -2.20 -1.00", "N -0.31 -0.47 1.92", "N -1.96 1.66 0.47"]}, "Bader_charges_and_volumes_in_HSE06": "P +1.89 e and 12.5 Å³; C -2.68 e and 17.9 Å³", "elastic_dipole_eV": {"HSE06": [5.0, 17.6, 4.5, -0.8, 0.2, 0.0], "DD-r²SCAN": [5.0, 18.6, 4.4, -0.8, 0.2, 0.2], "r²SCAN": [5.3, 18.4, 4.6, -0.9, 0.1, 0.1]}, "relaxation_volume_Å3": {"HSE06": 5.7, "DD-r²SCAN": 5.7, "r²SCAN": 6.0}, "relaxation_volume_with_the_Fermi_level_at_the_conduction_band_Å3": {"HSE06": 1.3, "DD-r²SCAN": 1.2, "r²SCAN": 1.4}, "slopes_of_the_formation_energy": {"meV_per_%_of_biaxial_strain": {"(0 0 1)": {"HSE06": -208, "DD-r²SCAN": -219, "r²SCAN": -218}}, "meV_per_%_of_strain_under_uniaxial_stress": {"[1 0 0]": {"HSE06": 29, "DD-r²SCAN": 34, "r²SCAN": 30}, "[1 1 0], [0 1 0]": {"HSE06": -105, "DD-r²SCAN": -112, "r²SCAN": -110}}}}], "levels": [{"transition": "(+1/0)", "notes": ["These charges' lowest forms are different centres, on unlike sites, along unlike axes or with their parts exchanged. So this level and its shifts hold only if the defect can move from one to the other."], "above_the_valence_band_eV": {"HSE06": 1.01, "DD-r²SCAN": 1.62, "r²SCAN": 0.49}, "growth_of_its_distance_from_the_valence_band_meV_per_GPa": {"HSE06": -5, "DD-r²SCAN": -6, "r²SCAN": -5}, "growth_of_its_distance_from_the_conduction_band_meV_per_GPa": {"HSE06": 19, "DD-r²SCAN": 20, "r²SCAN": 19}}, {"transition": "(0/-2)", "above_the_valence_band_eV": {"HSE06": 4.81, "DD-r²SCAN": 5.44, "r²SCAN": 4.1}, "growth_of_its_distance_from_the_valence_band_meV_per_GPa": {"HSE06": 18, "DD-r²SCAN": 18, "r²SCAN": 19}, "growth_of_its_distance_from_the_conduction_band_meV_per_GPa": {"HSE06": -4, "DD-r²SCAN": -4, "r²SCAN": -4}}], "agreement_of_the_methods": "Each of the defect's volumes and slopes has 3 methods. Of the 18 that aren't close to zero, they agree on every sign, and their range is a median 6% of the largest size. They agree on the order of the charges' volumes.", "series_in_HSE06": {"hydrostatic_pressure": {"volume_change_%": [-1.5, 0.0, 1.5], "pressure_GPa": [3.96, 0.0, -3.74], "band_gap_eV": [5.837, 5.784, 5.731], "charge_+1": {"change_in_formation_energy_meV": [20, 0, -21], "the_same_at_the_conduction_band_meV": [74, 0, -74], "mean_distance_from_P_to_its_3_nearest_N_Å": [1.65, 1.657, 1.663], "mean_distance_from_C_to_its_1_nearest_P_Å": [1.733, 1.742, 1.751]}, "charge_0": {"change_in_formation_energy_meV": [-1, 0, 0], "mean_distance_from_P_to_its_1_nearest_C_Å": [1.653, 1.66, 1.667], "mean_distance_from_C_to_its_1_nearest_P_Å": [1.653, 1.66, 1.667]}, "charge_-2": {"change_in_formation_energy_meV": [132, 0, -144], "mean_distance_from_P_to_its_1_nearest_C_Å": [1.729, 1.734, 1.74], "mean_distance_from_C_to_its_1_nearest_P_Å": [1.729, 1.734, 1.74]}, "(+1/0)_between_different_centres_above_the_valence_band_eV": [0.994, 1.015, 1.036], "(0/-2)_above_the_valence_band_eV": [4.872, 4.805, 4.733]}, "biaxial_strain_on_(0 0 1)": {"strain_%": [-2.0, -1.0, 0.0, 1.0, 2.0], "stress_GPa": [-12.24, -6.02, 0.0, 5.8, 11.34], "volume_change_per_unit_strain": 1.59, "band_gap_eV": [5.433, 5.61, 5.784, 5.918, 5.763], "rise_of_the_valence_top_beyond_its_mean_slope_meV": [2, 1, 0, 1, 4], "charge_+1": {"change_in_formation_energy_meV": [235, 120, 0, -123, -247], "the_same_at_the_conduction_band_meV": [-116, -54, 0, 11, -268], "mean_distance_from_P_to_its_3_nearest_N_Å": [1.644, 1.651, 1.657, 1.663, 1.669], "mean_distance_from_C_to_its_1_nearest_P_Å": [1.716, 1.729, 1.742, 1.756, 1.769]}, "charge_0": {"change_in_formation_energy_meV": [-29, -14, 0, 12, 23], "mean_distance_from_P_to_its_1_nearest_C_Å": [1.652, 1.656, 1.66, 1.664, 1.668], "mean_distance_from_C_to_its_1_nearest_P_Å": [1.652, 1.656, 1.66, 1.664, 1.668]}, "charge_-2": {"change_in_formation_energy_meV": [352, 192, 0, -223, -480], "mean_distance_from_P_to_its_1_nearest_C_Å": [1.725, 1.73, 1.734, 1.739, 1.743], "mean_distance_from_C_to_its_1_nearest_P_Å": [1.725, 1.73, 1.734, 1.739, 1.743]}, "(+1/0)_between_different_centres_above_the_valence_band_eV": [0.751, 0.882, 1.015, 1.15, 1.285], "(0/-2)_above_the_valence_band_eV": [4.996, 4.908, 4.805, 4.688, 4.554]}, "uniaxial_stress_along_[1 0 0]_unless_another_is_named": {"strain_%": [-1.0, 0.0, 1.0], "stress_GPa": [-3.38, 0.0, 3.43], "volume_change_per_unit_strain": 0.46, "band_gap_eV": [5.732, 5.784, 5.831], "charge_+1": {"direction": ["[1 0 0]", null, "[1 1 0]"], "change_in_formation_energy_meV": [28, 0, -48], "the_same_at_the_conduction_band_meV": [-24, 0, -1], "mean_distance_from_P_to_its_3_nearest_N_Å": [1.655, 1.657, 1.657], "mean_distance_from_C_to_its_1_nearest_P_Å": [1.736, 1.742, 1.747]}, "charge_0": {"direction": ["[1 0 0]", null, "[1 1 0]"], "change_in_formation_energy_meV": [-47, 0, -21], "mean_distance_from_P_to_its_1_nearest_C_Å": [1.662, 1.66, 1.663], "mean_distance_from_C_to_its_1_nearest_P_Å": [1.662, 1.66, 1.663]}, "charge_-2": {"direction": ["[1 0 0]", null, "[0 1 0]"], "change_in_formation_energy_meV": [-37, 0, -114], "mean_distance_from_P_to_its_1_nearest_C_Å": [1.735, 1.734, 1.735], "mean_distance_from_C_to_its_1_nearest_P_Å": [1.735, 1.734, 1.735]}, "(+1/0)_between_different_centres_above_the_valence_band_eV": [0.94, 1.015, 1.042], "(0/-2)_above_the_valence_band_eV": [4.81, 4.805, 4.759]}}, "run_times": ["HSE06 relaxation and search for lower states of the perfect supercell, in the DFT code (168 atoms): 25 s on one H200.", "HSE06 relaxation and search for lower states, in the DFT code, 3 runs (168 atoms): 24 to 36 s each on one H100.", "HSE06 relaxations and searches for lower states under strain of the perfect supercell, in the DFT code, 4 runs (168 atoms): 36 to 72 s each on one H200.", "HSE06 relaxations and searches for lower states under strain of the perfect supercell, in the DFT code (168 atoms): 38 s on one H100.", "HSE06 relaxations and searches for lower states under strain, in the DFT code, 3 runs (168 atoms): 151 to 161 s each on one H100.", "DD-r²SCAN relaxation and search for lower states of the perfect supercell, in the DFT code (168 atoms): 33 s on one H100.", "DD-r²SCAN relaxation and search for lower states, in the DFT code, 3 runs (168 atoms): 35 to 38 s each on one H100.", "r²SCAN relaxation and search for lower states of the perfect supercell, in the DFT code (168 atoms): 95 s on 8 vCPUs (AMD EPYC).", "r²SCAN relaxation and search for lower states, in the DFT code, 3 runs (168 atoms): 156 to 490 s each on 8 vCPUs (AMD EPYC, Intel Xeon)."]}